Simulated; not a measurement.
{"material": "Cmcm Sr₃Sn₂O₇(001) on I-42d CuInSe₂(103)", "family": "junctions of semiconductors and insulators", "design": {"substrate": "CuInSe2", "film": "Sr3Sn2O7", "fit": 1}, "method": "One abrupt interface between two stoichiometric slabs in vacuum, at 0 K, with the film strained to the substrate. Indices are on the axes of each space group's standard setting. Each crystal was relaxed beforehand in r²SCAN+rVV10 in VASP. The learned potential PET-MAD ranked its faces and endings, and with D3 chose the arrangement, and but for magnetic metals and some other magnets set the film's thinning and inner displacements and each slab's far face, which DFT holds as they are. r²SCAN+rVV10 in our DFT code (PAW, 480 eV, dipole correction) relaxed up to 6 Å on each side of the interface, and the same atoms of each slab alone, for up to three pairs of endings. The values are those of the pair with the highest work of separation less the cost of its two cuts, which is the potential's less what the bare slabs gain in DFT. Band edges are those of the unstrained bulk crystals in HSE06, plus any spin–orbit shift from r²SCAN in VASP, lined up by the atoms' potentials in each slab's middle, and followed to the interface along any field there.", "check_against_measurements": {"summary": "The valence offsets were compared with published measurements on 103 pairs, whatever face was measured, and the conduction offsets on 40, many of them derived from measured gaps. They were 0.91 and 0.93 eV off (root mean square). Half of the valence offsets were within 0.38 eV, but 19 missed by over 1 eV, and the worst by 3.9 eV. Sorted afterwards, those with a face that is said to be made neutral by a partly filled plane, or with a warning of a field, did no better than predicting no change, and those with a gap of over 6 eV were about 1.2 eV off. The work and the dipole are unchecked. About a fifth of the library was added after this comparison: most of its magnets, ordered alloys and semimetals, every crystal of over 24 atoms, and those with Pr, Nd or a noble gas.", "properties": {"valence offset": {"bar": "missed, with a mean error in a change of 0.92 eV, against a bar of 0.35 and 1.76 for predicting no change", "least_change_taken_as_resolved": "0.95 eV"}, "conduction offset": {"bar": "missed, with a mean error in a change of 0.70 eV, against a bar of 0.35 and 1.42 for predicting no change", "least_change_taken_as_resolved": "0.95 eV"}}}, "known_limit": "Our DFT code often warns that a k-mesh, which is shifted off Γ, lacks the crystal's symmetry. For 107 bulk crystals with that warning, the HSE06 gaps were within 0.1 eV of VASP's. Its effect on the slabs is untested.", "warnings": ["Nothing tests how far the two crystals would react in time, or whether this interface could be grown. Other faces, endings or oxygen contents can give very different values."], "caution": "Some of these results are doubtful; see the notes after them.", "substrate": {"formula": "CuInSe2", "space_group": "I-42d", "lattice_lengths_A": [5.786, 5.786, 11.613], "face": "(103)", "cells_in_the_ending": 1, "outer_planes_before_relaxing": "Se, In at 0.3 Å, Se at 0.7 Å, In at 1.1 Å", "on_the_relaxed_bare_face": "each element's outermost atom lies at a depth of 0.0 Å for Se, 1.0 Å for In and 2.1 Å for Cu", "hse06_gap_eV": 0.74, "r2scan_rvv10_gap_without_spin_orbit_coupling_eV": 0.03, "spin_orbit_coupling_included": true, "bare_ionisation_energy_eV": 5.88, "bare_electron_affinity_eV": 5.14}, "film": {"formula": "Sr3Sn2O7", "space_group": "Cmcm", "lattice_lengths_A": [20.533, 5.791, 5.709], "face": "(001)", "cells_in_the_ending": 1, "outer_planes_before_relaxing": "O₂, Sr₃Sn₂O₃ at 1.4 Å, O₄ at 2.9 Å (the cut goes through a plane of O₄, and leaves it partly filled, with O₂)", "on_the_relaxed_bare_face": "each element's outermost atom lies at a depth of 0.0 Å for O, 0.8 Å for Sr and 1.0 Å for Sn", "note": "The lattice lengths are the unstrained crystal's, and the bare levels the strained film's.", "hse06_gap_eV": 4.13, "r2scan_rvv10_gap_without_spin_orbit_coupling_eV": 3.16, "spin_orbit_coupling_included": true, "bare_ionisation_energy_eV": 7.37, "bare_electron_affinity_eV": 3.24}, "fit": "1 cell of Sr₃Sn₂O₇(001) on 1 of CuInSe₂(103), with [010] along [010], in 60.4 Å² and 140 atoms; the film is strained by +1.7% and −0.1% in the plane and −0.4% along its normal", "values": {"valence_offset_eV": -2.36, "conduction_offset_eV": 1.03, "work_of_separation_J_per_m2": 1.35, "shortest_distance_across_A": 2.06, "interface_dipole_eV": -0.87, "alignment": "straddling (type I), with the lower conduction edge in CuInSe₂ and the higher valence edge in CuInSe₂"}, "standard_errors": {}, "definitions": {"valence_offset_eV": "The film's valence edge less the substrate's.", "conduction_offset_eV": "The film's conduction edge less the substrate's.", "work_of_separation_J_per_m2": "The energy to part the interface into two relaxed slabs, with the film still strained.", "shortest_distance_across_A": "The shortest distance between an atom of the substrate and one of the film.", "interface_dipole_eV": "How far joining raises the film's levels against the substrate's, from where a common vacuum level puts them."}, "search": ["the learned potential PET-MAD, with D3's dispersion, relaxed 32 placings of 2 pairs of endings, and has a work of separation of 1.38 J/m² for this one", "CuInSe₂ ends, before relaxing and in one cell of its face, in Se, In at 0.3 Å, Se at 0.7 Å, In at 1.1 Å", "Sr₃Sn₂O₇ ends, before relaxing and in one cell of its face, in O₂, Sr₃Sn₂O₃ at 1.4 Å, O₄ at 2.9 Å (the cut goes through a plane of O₄, and leaves it partly filled, with O₂)"], "other_endings": ["in the same DFT with CuInSe₂ ending in Cu, Se at 0.4 Å, Cu at 0.8 Å, Se at 1.3 Å, which ranks 0.16 J/m² behind: valence offset −3.01 eV, conduction offset +0.38 eV, dipole −1.31 eV and work of separation 1.18 J/m², with a bare ionisation energy of 5.67 eV for CuInSe₂ and O–Cu nearest across (its joined cell's furthest atom, of Cu, moved 1.21 Å; less sure, for a rearranged joined cell)"], "bonding": "shortest distance across 2.06 Å (O–In, the film's atom first); contacts within 1.17 times their covalent radii and 0.7 Å of both atoms' shortest: O–In 3.3 per nm² at 2.06–2.08 Å, Sn–Se 1.7 per nm² at 2.76 Å, Sr–Se 3.3 per nm² at 3.05–3.34 Å", "structure": {"cell_A": [[5.786, 0.0, 0.0], [-2.893, 10.442, 0.0], [0.0, 0.0, 56.0]], "symbols": "Cu Se Cu Se In Se In Se Cu Se Cu Se In Se In Se Cu Se Cu Se In Se In Se Cu Se Cu Se In Se In Se Cu Se Cu Se In Se In Se Cu Se Cu Se In Se In Se Cu Se Cu Se In Se In Se O O Sr Sr Sr Sn Sn O O O O O O O Sr Sr Sr Sn Sn O O O O O O O Sr Sr Sr Sn Sn O O O O O O O Sr Sr Sr Sn Sn O O O O O O O Sr Sr Sr Sn Sn O O O O O O O Sr Sr Sr Sn Sn O O O O O O O Sr Sr Sr Sn Sn O O O O O", "substrate_atoms": 56, "positions_from_the_learned_potential_A": [[2.99, 5.8, 7.73], [4.51, 4.41, 6.87], [3.32, 2.75, 8.08], [4.52, 0.73, 7.66], [0.45, 9.32, 8.81], [1.5, 6.93, 8.99], [-0.11, 4.82, 9.11], [1.43, 2.7, 9.51], [5.55, 0.83, 9.82], [-1.62, 9.34, 10.38], [3.0, 7.28, 10.87], [-1.42, 5.37, 11.32], [2.86, 3.25, 11.61], [4.52, 1.25, 11.99], [-0.0, 9.69, 12.43], [1.45, 7.53, 12.73], [-0.0, 5.67, 13.23], [1.27, 3.66, 13.63], [0.0, 1.65, 14.04], [-1.45, 10.23, 14.54], [2.89, 8.07, 14.84], [-1.27, 6.06, 15.24], [2.89, 4.05, 15.64], [4.34, 1.9, 15.95], [2.89, 0.03, 16.45], [1.27, 8.47, 16.85], [0.0, 6.46, 17.25], [1.45, 4.59, 17.75], [-0.0, 2.44, 18.06], [1.62, 0.43, 18.46], [2.89, 8.86, 18.86], [-1.45, 6.71, 19.17], [2.89, 4.84, 19.67], [4.16, 2.83, 20.07], [2.89, 0.82, 20.47], [1.45, 9.4, 20.97], [0.0, 7.25, 21.27], [1.62, 5.24, 21.68], [0.0, 3.23, 22.08], [1.45, 1.07, 22.38], [2.89, 9.65, 22.88], [-1.62, 7.64, 23.29], [2.86, 5.66, 23.71], [4.35, 3.8, 24.16], [3.0, 1.6, 24.39], [1.62, 9.99, 24.93], [-0.09, 8.04, 25.4], [1.41, 5.91, 25.61], [-0.05, 4.06, 26.13], [1.3, 2.03, 26.27], [-2.68, 10.37, 26.81], [-1.44, 8.48, 27.57], [2.77, 6.36, 27.77], [4.49, 4.47, 28.13], [3.07, 2.24, 28.1], [4.95, 0.69, 28.83], [4.46, 2.02, 49.13], [-1.33, 6.15, 49.13], [3.4, 4.09, 48.19], [3.34, 0.15, 48.01], [3.34, 8.02, 48.01], [0.34, 2.1, 48.08], [0.33, 6.07, 48.08], [0.89, 4.09, 48.43], [0.62, 0.06, 47.94], [0.62, 8.11, 47.94], [-0.75, 5.79, 46.41], [5.04, 2.38, 46.4], [2.1, 2.08, 46.9], [2.1, 6.09, 46.89], [0.5, 4.09, 45.08], [0.43, 7.95, 45.27], [0.43, 0.22, 45.27], [3.37, 6.09, 45.25], [3.37, 2.08, 45.25], [3.0, 4.09, 45.05], [-2.18, 8.15, 45.36], [3.6, 0.02, 45.36], [4.8, 2.33, 43.8], [-0.98, 5.84, 43.8], [1.91, 6.4, 43.8], [1.91, 1.77, 43.8], [3.39, 4.09, 42.38], [3.42, 0.17, 42.38], [3.41, 8.0, 42.38], [0.47, 2.03, 42.38], [0.47, 6.14, 42.38], [0.85, 4.09, 42.38], [-2.73, 10.43, 42.38], [0.16, 8.19, 42.38], [-0.98, 5.84, 40.96], [4.81, 2.34, 40.95], [1.92, 1.77, 40.96], [1.91, 6.4, 40.96], [0.44, 4.09, 39.54], [0.41, 8.0, 39.54], [0.41, 0.17, 39.54], [3.35, 6.14, 39.54], [3.35, 2.03, 39.54], [2.98, 4.09, 39.54], [-2.12, 8.19, 39.54], [0.77, 10.43, 39.54], [4.8, 2.33, 38.11], [-0.98, 5.84, 38.12], [1.91, 6.4, 38.11], [1.91, 1.77, 38.12], [3.39, 4.09, 36.7], [3.42, 0.17, 36.7], [3.41, 8.0, 36.69], [0.47, 2.03, 36.69], [0.47, 6.14, 36.69], [0.85, 4.09, 36.7], [-2.73, 10.43, 36.7], [0.16, 8.19, 36.69], [-0.98, 5.84, 35.28], [4.81, 2.34, 35.27], [1.92, 1.77, 35.28], [1.91, 6.4, 35.27], [0.45, 4.06, 33.83], [0.39, 7.98, 33.9], [0.41, 0.19, 33.9], [3.35, 6.13, 33.86], [3.33, 2.05, 33.85], [3.06, 4.1, 33.9], [-2.17, 8.17, 33.84], [0.68, 10.43, 33.81], [4.59, 2.21, 32.2], [-1.19, 5.9, 32.21], [1.78, 6.24, 32.53], [1.7, 2.11, 32.61], [3.14, 4.07, 31.18], [3.15, 0.09, 31.22], [3.34, 8.05, 31.16], [0.45, 1.96, 30.97], [0.48, 6.13, 31.0], [0.54, 4.1, 31.04], [-2.33, 10.4, 31.42], [0.12, 8.1, 31.14], [2.18, 2.07, 29.93], [2.06, 6.32, 29.71]], "relaxed_positions_A": [[2.99, 5.8, 7.73], [4.51, 4.41, 6.87], [3.32, 2.75, 8.08], [4.52, 0.73, 7.66], [0.45, 9.32, 8.81], [1.5, 6.93, 8.99], [-0.11, 4.82, 9.11], [1.43, 2.7, 9.51], [5.55, 0.83, 9.82], [-1.62, 9.34, 10.38], [3.0, 7.28, 10.87], [-1.42, 5.37, 11.32], [2.86, 3.25, 11.61], [4.52, 1.25, 11.99], [0.0, 9.69, 12.43], [1.45, 7.53, 12.73], [0.0, 5.67, 13.23], [1.27, 3.66, 13.63], [0.0, 1.65, 14.04], [-1.45, 10.23, 14.54], [2.89, 8.07, 14.84], [-1.27, 6.06, 15.24], [2.89, 4.05, 15.64], [4.34, 1.9, 15.95], [2.89, 0.03, 16.45], [1.27, 8.47, 16.85], [0.0, 6.46, 17.25], [1.45, 4.59, 17.75], [0.0, 2.44, 18.06], [1.62, 0.43, 18.46], [2.89, 8.86, 18.86], [-1.45, 6.71, 19.17], [2.89, 4.84, 19.67], [4.16, 2.83, 20.07], [2.89, 0.82, 20.47], [1.45, 9.4, 20.97], [0.0, 7.25, 21.27], [1.62, 5.24, 21.68], [0.0, 3.23, 22.08], [1.45, 1.07, 22.38], [2.89, 9.65, 22.88], [-1.62, 7.64, 23.29], [2.86, 5.66, 23.7], [4.36, 3.82, 24.18], [3.01, 1.61, 24.38], [1.63, 10.01, 24.93], [-0.1, 8.07, 25.39], [1.4, 5.93, 25.61], [-0.04, 4.07, 26.14], [1.3, 2.05, 26.27], [-2.66, 10.38, 26.8], [-1.43, 8.5, 27.59], [2.77, 6.38, 27.75], [4.52, 4.51, 28.17], [3.08, 2.29, 28.08], [4.94, 0.72, 28.81], [4.43, 1.99, 49.1], [-1.36, 6.13, 49.1], [3.37, 4.06, 48.16], [3.31, 0.12, 47.98], [3.31, 8.0, 47.98], [0.31, 2.07, 48.05], [0.31, 6.05, 48.05], [0.86, 4.06, 48.4], [0.6, 0.03, 47.91], [0.6, 8.09, 47.91], [-0.78, 5.76, 46.38], [5.01, 2.36, 46.38], [2.08, 2.06, 46.87], [2.07, 6.06, 46.86], [0.47, 4.06, 45.05], [0.4, 7.92, 45.24], [0.41, 0.2, 45.24], [3.34, 6.06, 45.22], [3.35, 2.06, 45.22], [2.98, 4.06, 45.02], [-2.21, 8.12, 45.33], [3.57, -0.0, 45.33], [4.78, 2.31, 43.77], [-1.0, 5.81, 43.78], [1.89, 6.38, 43.77], [1.89, 1.75, 43.78], [3.36, 4.06, 42.35], [3.39, 0.15, 42.35], [3.39, 7.97, 42.35], [0.45, 2.0, 42.35], [0.45, 6.12, 42.35], [0.82, 4.06, 42.35], [-2.76, 10.4, 42.35], [0.13, 8.16, 42.35], [-1.01, 5.81, 40.93], [4.78, 2.31, 40.93], [1.89, 1.75, 40.93], [1.88, 6.37, 40.93], [0.41, 4.06, 39.51], [0.38, 7.97, 39.51], [0.39, 0.15, 39.51], [3.33, 6.12, 39.51], [3.33, 2.0, 39.51], [2.95, 4.06, 39.51], [-2.14, 8.16, 39.51], [0.75, 10.4, 39.51], [4.78, 2.31, 38.09], [-1.0, 5.81, 38.09], [1.89, 6.38, 38.09], [1.89, 1.75, 38.09], [3.36, 4.06, 36.67], [3.39, 0.15, 36.67], [3.39, 7.97, 36.67], [0.45, 2.0, 36.67], [0.45, 6.12, 36.67], [0.82, 4.06, 36.67], [-2.76, 10.4, 36.67], [0.13, 8.16, 36.66], [-1.01, 5.81, 35.25], [4.78, 2.31, 35.24], [1.89, 1.75, 35.25], [1.88, 6.37, 35.24], [0.42, 4.03, 33.77], [0.36, 7.95, 33.85], [0.38, 0.17, 33.86], [3.32, 6.11, 33.84], [3.3, 2.02, 33.83], [3.04, 4.07, 33.89], [-2.2, 8.14, 33.83], [0.66, 10.41, 33.81], [4.59, 2.18, 32.2], [-1.19, 5.88, 32.21], [1.77, 6.2, 32.5], [1.69, 2.08, 32.58], [3.13, 4.05, 31.16], [3.14, 0.07, 31.18], [3.34, 8.02, 31.11], [0.44, 1.93, 30.93], [0.47, 6.1, 30.96], [0.52, 4.07, 31.04], [-2.33, 10.37, 31.41], [0.1, 8.07, 31.14], [2.19, 2.06, 29.92], [2.06, 6.29, 29.7]], "largest_force_eV_per_A": 0.039}, "notes_on_the_results": {"warnings": ["r²SCAN all but closes CuInSe₂'s gap, so its edges are less sure.", "Sr₃Sn₂O₇'s bare levels, and so the dipole, are those of its partly filled plane, and may be far from a real surface's. So may the line-up, where the crystals hardly bond."]}, "run_times": ["structure search with the learned potential PET-MAD and D3 (140 atoms): 554 s on 16 vCPUs (AMD EPYC).", "r²SCAN+rVV10 potentials and edges of a bulk crystal in our DFT code, 2 runs (8 to 24 atoms): 10 to 11 s each on 16 vCPUs (AMD EPYC).", "HSE06 band edges of a bulk crystal in our DFT code (8 atoms): 13 s on 16 vCPUs (AMD EPYC).", "HSE06 band edges of a bulk crystal in our DFT code (24 atoms): 8 s on 60 vCPUs (AMD EPYC).", "r²SCAN+rVV10 relaxation of a slab in our DFT code, 5 runs (56 to 140 atoms): 75 to 1,046 s each on 16 vCPUs (AMD EPYC).", "r²SCAN+rVV10 single point of a slab in our DFT code, 5 runs (56 to 140 atoms): 36 to 263 s each on 16 vCPUs (AMD EPYC)."]}